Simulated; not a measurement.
{"property": "ideal shear strength", "host": "SiC", "host_structure": "zinc-blende", "load": "shear on (1 1 0) along [1 -1 0]", "series": ["Ideal strengths of zinc-blende SiC", "The ideal strength of zinc-blende crystals in shear on (1 1 0) along [1 -1 0]"], "definition": "The crystal's (1 1 0) planes, whose normal is z, are sheared evenly towards [1 -1 0], which is x, with its atoms and the other five stresses relaxed. The ideal strength is the first peak of the true stress against the engineering strain, along a path that keeps the cell's periodicity and the symmetry that the load leaves. It is an upper bound for a crystal with no defects, and real ones usually fail far below it.", "method": "r²SCAN, PBEsol and RPBE each relaxed the crystal and followed its own path, in VASP 6.6.1 (a patched build), in a cell of 2 atoms with 13,824 k-points and Gaussian smearing of 0.1 eV. All values are from plane waves to 600 eV and the PAW datasets Si and C_GW_new. Stresses were corrected for the basis's Pulay stress. An optimiser of ours relaxed whatever the load's symmetry leaves free, until what was left should change the stress by about 1% or 0.02 GPa, though a point, even the peak, can be some 6% high where the crystal is about to give way. The highest point was then nudged, within that symmetry, and relaxed again more tightly. A fall of under 2% or 0.03 GPa isn't counted as a peak. The peak is the highest calculated point, so its strain can be off by half a step, and its stress can be about 2% low. HSE06 is a single point at r²SCAN's peak, on 343 k-points. Its stress is the slope of its energy along that path, with r²SCAN's change to the finer mesh added, so it only estimates its own peak. The runs had no spin, and at the highest stress a start from parallel moments found no lower state. r²SCAN's path was tested near its highest stress, and further back if it was unstable there. The test took the phonons by finite displacements (Phonopy), at the 16 wavevectors of a supercell of 32 atoms with 108 k-points, and long waves in every direction from the elastic constants under that stress. It misses instabilities at other wavevectors, and any that has healed by that strain. Wavevectors are in the conventional cell's reciprocal vectors. Gaps are those on the k-mesh. There is no spin–orbit coupling, zero-point motion or temperature.", "known_errors": "On the cases calculated so far, the main method missed its check against published measurements, most of them taken from abstracts or at second hand: a crystal's lowest limit in shear differed from the stress at an indenter's first pop-in by 38% (1.9 GPa) at the median of 22 crystals, and was the higher in 12, and the order was right in 83% of the pairs whose measurements differ by over 30%. In a sample of cases, a finer k-mesh with less smearing moved most peaks by under 1%, but several metals' by up to 7%. Where a curve pauses, the mesh can also decide whether that pause counts as the first peak, and so change the value severalfold. Single points in a second code, our DFT code, on the same structures gave most peak stresses within 2%, and all over 1 GPa within 6%. Where PBEsol's peak was estimated in the same way as HSE06's, as a test, it missed that functional's own by 1% at the median, but by over 10% in a few cases.", "doubts": ["Some of these results are doubtful; see the notes after them."], "peak_stress_GPa": {"r2SCAN": 45.2, "PBEsol": 36.2, "RPBE": 37.4, "HSE06": 45.3}, "agreement": "The methods span 9.1 GPa, or 22% of their mean size.", "strain_at_the_peak_percent": {"r2SCAN": 49.0, "PBEsol": 49.0, "RPBE": 49.0}, "how_the_path_ends": {"r2SCAN, PBEsol and RPBE": "The stress passes through a smooth peak."}, "earlier_instability": "In r²SCAN no tested phonon or long wave is clearly unstable at a strain of 45.5%, where the stress is 97% of its highest.", "peak_stress_over_modulus_under_this_load_r2SCAN": 0.321, "unstrained_crystal": {"space_group": "F-43m (216)", "conventional_cell_to_which_the_indices_refer": {"r2SCAN": {"a_ang": 4.355}, "PBEsol": {"a_ang": 4.359}, "RPBE": {"a_ang": 4.399}}, "modulus_under_this_load_from_the_elastic_constants_r2SCAN_GPa": 141, "the_same_from_a_parabola_through_the_path's_first_three_points_r2SCAN_GPa": 141, "structure_r2SCAN": {"cell_ang": [[-1.54, -2.177, 1.54], [1.54, -2.177, 1.54], [0.0, 0.0, 3.079]], "atoms_ang": ["Si 0.000 0.000 0.000", "C 0.000 -1.089 1.540"]}}, "path_r2SCAN": {"columns": ["strain_percent", "stress_GPa", "energy_meV_per_atom", "volume_change_percent", "strain_along_z_percent", "the_Si–C_bond_that_stretches_most_ang", "gap_eV"], "rows": ["0.0 | 0.0 | 0.0 | 0.0 | 0.0 | 1.886 | 1.72", "1.4 | 1.97 | 0.9 | 0.0 | 0.0 | 1.886 | 1.61", "3.5 | 4.89 | 5.5 | 0.0 | -0.1 | 1.886 | 1.43", "7.0 | 9.64 | 22.0 | -0.1 | -0.3 | 1.888 | 1.14", "10.5 | 14.1 | 49.2 | -0.3 | -0.6 | 1.89 | 0.85", "14.0 | 18.2 | 86.6 | -0.5 | -1.1 | 1.893 | 0.57", "17.5 | 22.1 | 133.7 | -0.8 | -1.7 | 1.897 | 0.31", "21.0 | 25.6 | 189.9 | -1.3 | -2.4 | 1.901 | 0.07", "24.5 | 29.0 | 255.1 | -1.8 | -3.2 | 1.906 | 0.0", "28.0 | 32.3 | 329.1 | -2.4 | -4.0 | 1.912 | 0.0", "31.5 | 35.7 | 412.1 | -3.1 | -4.9 | 1.919 | 0.0", "35.0 | 38.6 | 504.2 | -3.8 | -5.7 | 1.927 | 0.0", "38.5 | 40.7 | 603.2 | -4.5 | -6.6 | 1.935 | 0.0", "42.0 | 42.5 | 708.5 | -5.3 | -7.6 | 1.943 | 0.0", "45.5 | 44.0 | 820.2 | -6.2 | -8.4 | 1.951 | 0.0", "49.0 | 45.2 | 936.8 | -7.0 | -9.2 | 1.958 | 0.0", "52.5 | 44.4 | 1057.6 | -7.9 | -9.8 | 1.965 | 0.0", "56.0 | 39.6 | 1177.3 | -8.8 | -10.0 | 1.966 | 0.0"]}, "tests_of_stability_r2SCAN": {"columns": ["strain_percent", "lowest_phonon", "stiffness_of_the_softest_long_wave_GPa"], "rows": ["45.5 | 4.15 THz at q = (0, 0, 1) | 11.4"]}, "path_PBEsol_strain_percent_and_stress_GPa": "0.0 0.0; 1.4 1.76; 3.5 4.39; 7.0 8.62; 10.5 12.6; 14.0 16.2; 17.5 19.5; 21.0 22.3; 24.5 25.0; 28.0 27.7; 31.5 30.1; 35.0 31.8; 38.5 32.9; 42.0 34.1; 45.5 35.3; 49.0 36.2; 52.5 35.3", "path_RPBE_strain_percent_and_stress_GPa": "0.0 0.0; 1.4 1.78; 3.5 4.43; 7.0 8.73; 10.5 12.8; 14.0 16.5; 17.5 19.9; 21.0 23.0; 24.5 25.8; 28.0 28.6; 31.5 31.1; 35.0 33.1; 38.5 34.4; 42.0 35.5; 45.5 36.6; 49.0 37.4; 52.5 36.4", "at_the_highest_stress_r2SCAN": {"space_group": "C2 (5)", "stresses_xx_yy_zz_yz_xz_xy_GPa_tension_positive": [0.01, 0.01, -0.01, 0.0, 45.2, 0.0], "bonds_in_the_cell_with_their_lengths_unstrained_and_here_ang": ["2 Si–C: 1.89 to 1.96", "2 Si–C: 1.89 to 1.91"], "structure": {"cell_ang": [[-0.658, -2.431, 1.397], [2.167, -2.431, 1.397], [1.509, 0.0, 2.795]], "atoms_ang": ["Si 0.000 -0.035 0.000", "C 0.754 -1.181 1.397"]}}, "gaps_there_on_HSE06's_mesh_eV": {"HSE06": 0.0, "r2SCAN": 0.0}, "notes_on_the_results": {"doubts": ["The peak is far out, so a distortion that the path forbids may well set in much earlier."]}, "run_times": ["r²SCAN relaxation of the crystal, in VASP (2 atoms): 84 s on 16 vCPUs (Intel Xeon).", "r²SCAN relaxations along the path, in VASP, 3 runs (2 atoms): 720 to 1,277 s each on 16 vCPUs (AMD EPYC).", "r²SCAN single point at the peak, and a trial of moments, in VASP (2 atoms): 440 s on 16 vCPUs (AMD EPYC).", "HSE06 single point at the peak, in VASP (2 atoms): 116 s on 32 vCPUs (AMD EPYC).", "r²SCAN single point at the peak, in VASP (2 atoms): 13 s on 16 vCPUs (AMD EPYC).", "r²SCAN phonons and stiffness of the unstrained crystal, in VASP (32 atoms): 985 s on 32 vCPUs (AMD EPYC).", "r²SCAN phonons and stiffness of the strained crystal, in VASP (32 atoms): 2,404 s on 32 vCPUs (AMD EPYC).", "PBEsol relaxation of the crystal, in VASP (2 atoms): 13 s on 16 vCPUs (AMD EPYC).", "PBEsol relaxations along the path, in VASP, 2 runs (2 atoms): 234 to 1,214 s each on 16 vCPUs (AMD EPYC).", "RPBE relaxation of the crystal, in VASP (2 atoms): 18 s on 16 vCPUs (AMD EPYC).", "RPBE relaxations along the path, in VASP (2 atoms): 1,219 s on 16 vCPUs (AMD EPYC)."]}